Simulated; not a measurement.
{"material": "I4₁/amd CaCrO₄(101) on Pa-3 PtAs₂(110)", "family": "junctions of semiconductors and insulators", "design": {"substrate": "PtAs2", "film": "CaCrO4", "fit": 1}, "method": "One abrupt interface between two stoichiometric slabs in vacuum, at 0 K, with the film strained to the substrate. Indices are on the axes of each space group's standard setting. Each crystal was relaxed beforehand in r²SCAN+rVV10 in VASP. The learned potential PET-MAD ranked its faces and endings, and with D3 chose the arrangement, and but for magnetic metals and some other magnets set the film's thinning and inner displacements and each slab's far face, which DFT holds as they are. r²SCAN+rVV10 in our DFT code (PAW, 480 eV, dipole correction) relaxed up to 6 Å on each side of the interface, and the same atoms of each slab alone, for up to three pairs of endings. The values are those of the pair with the highest work of separation less the cost of its two cuts, which is the potential's less what the bare slabs gain in DFT. Band edges are those of the unstrained bulk crystals in HSE06, plus any spin–orbit shift, lined up by the atoms' potentials in each slab's middle, and followed to the interface along any field there. The spin–orbit shifts of PtAs₂ are from r²SCAN in VASP.", "check_against_measurements": {"summary": "The valence offsets were compared with published measurements on 103 pairs, whatever face was measured, and the conduction offsets on 40, many of them derived from measured gaps. They were 0.91 and 0.93 eV off (root mean square). Half of the valence offsets were within 0.38 eV, but 19 missed by over 1 eV, and the worst by 3.9 eV. Sorted afterwards, those with a face that is said to be made neutral by a partly filled plane, or with a warning of a field, did no better than predicting no change, and those with a gap of over 6 eV were about 1.2 eV off. The work and the dipole are unchecked. About a fifth of the library was added after this comparison: most of its magnets, ordered alloys and semimetals, every crystal of over 24 atoms, and those with Pr, Nd or a noble gas.", "properties": {"valence offset": {"bar": "missed, with a mean error in a change of 0.92 eV, against a bar of 0.35 and 1.76 for predicting no change", "least_change_taken_as_resolved": "0.95 eV"}, "conduction offset": {"bar": "missed, with a mean error in a change of 0.70 eV, against a bar of 0.35 and 1.42 for predicting no change", "least_change_taken_as_resolved": "0.95 eV"}}}, "known_limit": "Our DFT code often warns that a k-mesh, which is shifted off Γ, lacks the crystal's symmetry. For 107 bulk crystals with that warning, the HSE06 gaps were within 0.1 eV of VASP's. Its effect on the slabs is untested.", "warnings": ["Nothing tests how far the two crystals would react in time, or whether this interface could be grown. Other faces, endings or oxygen contents can give very different values."], "caution": "Some of these results are doubtful; see the notes after them.", "substrate": {"formula": "PtAs2", "space_group": "Pa-3", "lattice_lengths_A": [5.996, 5.996, 5.996], "face": "(110)", "cells_in_the_ending": 1, "outer_planes_before_relaxing": "As, Pt₂As₂ at 1.0 Å, As₂ at 2.0 Å (the cut goes through a plane of As₂, and leaves it partly filled, with As)", "on_the_relaxed_bare_face": "each element's outermost atom lies at a depth of 0.0 Å for As and 1.1 Å for Pt", "hse06_gap_eV": 0.64, "r2scan_rvv10_gap_without_spin_orbit_coupling_eV": 0.44, "spin_orbit_coupling_included": true, "bare_ionisation_energy_eV": 5.23, "bare_electron_affinity_eV": 4.59}, "film": {"formula": "CaCrO4", "space_group": "I4_1/amd", "lattice_lengths_A": [7.217, 7.217, 6.256], "face": "(101)", "cells_in_the_ending": 1, "outer_planes_before_relaxing": "O, CrO at 1.7 Å, O₂ at 2.4 Å, Ca at 2.8 Å", "on_the_relaxed_bare_face": "each element's outermost atom lies at a depth of 0.0 Å for O, 1.5 Å for Cr and 2.7 Å for Ca", "note": "The lattice lengths are the unstrained crystal's, and the bare levels the strained film's.", "hse06_gap_eV": 3.56, "r2scan_rvv10_gap_without_spin_orbit_coupling_eV": 2.47, "spin_orbit_coupling_included": false, "bare_ionisation_energy_eV": 9.73, "bare_electron_affinity_eV": 6.17}, "fit": "3 cells of CaCrO₄(101) on 2 of PtAs₂(110), with [1-1-1] along [001], in 101.7 Å² and 276 atoms; the film is strained by +2.5% and −4.1% in the plane and +0.1% along its normal", "values": {"valence_offset_eV": -2.89, "conduction_offset_eV": 0.03, "work_of_separation_J_per_m2": 0.44, "shortest_distance_across_A": 1.89, "interface_dipole_eV": 1.61, "alignment": "between types I and II, as the two conduction edges are nearly level"}, "standard_errors": {"valence_offset_eV": 0.05, "conduction_offset_eV": 0.05, "interface_dipole_eV": 1.43, "shortest_distance_across_A": 0.18}, "definitions": {"valence_offset_eV": "The film's valence edge less the substrate's.", "conduction_offset_eV": "The film's conduction edge less the substrate's.", "work_of_separation_J_per_m2": "The energy to part the interface into two relaxed slabs, with the film still strained.", "shortest_distance_across_A": "The shortest distance between an atom of the substrate and one of the film.", "interface_dipole_eV": "How far joining raises the film's levels against the substrate's, from where a common vacuum level puts them.", "standard_errors": "Rough allowances for tied endings, a field in a slab, charge in r²SCAN's bands or a semimetal's gap on the k-mesh. They aren't statistical, and leave out the method's own error."}, "search": ["the learned potential PET-MAD, with D3's dispersion, relaxed 64 placings of 2 pairs of endings, and has a work of separation of 0.59 J/m² for this one", "PtAs₂ ends, before relaxing and in one cell of its face, in As, Pt₂As₂ at 1.0 Å, As₂ at 2.0 Å (the cut goes through a plane of As₂, and leaves it partly filled, with As)", "CaCrO₄ ends, before relaxing and in one cell of its face, in O, CrO at 1.7 Å, O₂ at 2.4 Å, Ca at 2.8 Å"], "other_endings": ["in the same DFT with CaCrO₄ ending in Ca, O₂ at 0.4 Å, O at 0.7 Å, CrO at 1.1 Å, which ranks 0.02 J/m² behind: valence offset −2.98 eV, conduction offset −0.06 eV, dipole −1.25 eV and work of separation 0.45 J/m², with a bare ionisation energy of 6.96 eV for CaCrO₄ and O–Pt nearest across (its joined cell's furthest atom, of As, moved 0.99 Å; less sure, for states deep in a bare slab's gap)", "another pair of endings ties with the first, in this ranking or in the potential's alone, so its values could have come first"], "bonding": "shortest distance across 1.89 Å (O–As, the film's atom first); contacts within 1.17 times their covalent radii and 0.7 Å of both atoms' shortest: O–As 1.0 per nm² at 1.89 Å, O–Pt 2.0 per nm² at 2.12–2.13 Å", "structure": {"cell_A": [[5.996, 0.0, 0.0], [0.0, 16.959, 0.0], [0.0, 0.0, 57.6]], "symbols": "As Pt Pt As As As As Pt Pt As As As As Pt Pt As As As As Pt Pt As As As As Pt Pt As As As As Pt Pt As As As As Pt Pt As As As As Pt Pt As As As As Pt Pt As As As As Pt Pt As As As As Pt Pt As As As As Pt Pt As As As As Pt Pt As As As As Pt Pt As As As As Pt Pt As As As As Pt Pt As As As As Pt Pt As As As As Pt Pt As As As As Pt Pt As As As As Pt Pt As As As As Pt Pt As As As As Pt Pt As As As O Cr O O O Ca Ca O O O O Cr Cr O O O O Ca Ca O O O O Cr Cr O O O O Ca Ca O O O O Cr Cr O O O O Ca Ca O O O Cr O O Cr O O O Ca Ca O O O O Cr Cr O O O O Ca Ca O O O O Cr Cr O O O O Ca Ca O O O O Cr Cr O O O O Ca Ca O O O Cr O O Cr O O O Ca Ca O O O O Cr Cr O O O O Ca Ca O O O O Cr Cr O O O O Ca Ca O O O O Cr Cr O O O O Ca Ca O O O Cr O", "substrate_atoms": 132, "positions_from_the_learned_potential_A": [[3.77, 0.87, 6.5], [0.06, 4.23, 7.63], [5.86, 0.21, 7.6], [2.27, 5.17, 7.31], [3.79, 3.2, 7.54], [2.26, 0.06, 8.31], [5.27, 6.43, 8.42], [2.99, 2.12, 9.68], [3.0, 6.35, 9.46], [5.27, 1.18, 9.69], [0.74, 3.08, 9.6], [0.68, 6.37, 10.46], [3.68, 4.28, 10.71], [6.0, 16.93, 11.71], [5.99, 4.26, 11.68], [2.3, 0.93, 11.72], [3.69, 7.46, 11.66], [2.3, 4.24, 12.68], [5.3, 2.12, 12.83], [3.0, 6.36, 13.81], [3.0, 2.12, 13.81], [5.3, 5.37, 13.81], [0.7, 7.35, 13.81], [0.7, 2.12, 14.8], [3.7, 0.0, 14.95], [0.0, 4.24, 15.93], [0.0, 0.0, 15.93], [2.3, 5.23, 15.93], [3.7, 3.25, 15.93], [2.3, 0.0, 16.92], [5.3, 6.36, 17.06], [3.0, 2.12, 18.05], [3.0, 6.36, 18.05], [5.3, 1.13, 18.05], [0.7, 3.11, 18.05], [0.7, 6.36, 19.04], [3.7, 4.24, 19.18], [0.0, 0.0, 20.17], [0.0, 4.24, 20.17], [2.3, 0.99, 20.17], [3.7, 7.49, 20.17], [2.3, 4.24, 21.16], [5.3, 2.12, 21.3], [3.0, 6.36, 22.29], [3.0, 2.12, 22.29], [5.3, 5.37, 22.29], [0.7, 7.35, 22.29], [0.7, 2.12, 23.28], [3.7, 0.0, 23.42], [0.0, 4.26, 24.39], [6.0, 16.95, 24.4], [2.31, 5.24, 24.43], [3.7, 3.3, 24.36], [2.3, 16.95, 25.36], [5.32, 6.33, 25.62], [2.99, 2.13, 26.4], [3.0, 6.32, 26.61], [5.26, 1.15, 26.49], [0.69, 3.07, 26.45], [0.73, 6.23, 27.63], [3.66, 4.12, 27.77], [5.92, 0.09, 28.49], [0.04, 4.03, 28.53], [2.21, 1.12, 28.5], [3.77, 7.41, 28.83], [2.17, 3.36, 29.65], [3.77, 9.35, 6.5], [0.06, 12.71, 7.63], [5.86, 8.69, 7.6], [2.27, 13.65, 7.31], [3.79, 11.68, 7.54], [2.26, 8.54, 8.31], [5.27, 14.91, 8.42], [2.99, 10.6, 9.68], [3.0, 14.83, 9.46], [5.27, 9.66, 9.69], [0.74, 11.56, 9.6], [0.68, 14.85, 10.46], [3.68, 12.76, 10.71], [6.0, 8.45, 11.71], [5.99, 12.74, 11.68], [2.3, 9.41, 11.72], [3.69, 15.94, 11.66], [2.3, 12.72, 12.68], [5.3, 10.6, 12.83], [3.0, 14.84, 13.81], [3.0, 10.6, 13.81], [5.3, 13.85, 13.81], [0.7, 15.82, 13.81], [0.7, 10.6, 14.8], [3.7, 8.48, 14.95], [0.0, 12.72, 15.93], [0.0, 8.48, 15.93], [2.3, 13.7, 15.93], [3.7, 11.73, 15.93], [2.3, 8.48, 16.92], [5.3, 14.84, 17.06], [3.0, 10.6, 18.05], [3.0, 14.84, 18.05], [5.3, 9.61, 18.05], [0.7, 11.59, 18.05], [0.7, 14.84, 19.04], [3.7, 12.72, 19.18], [0.0, 8.48, 20.17], [0.0, 12.72, 20.17], [2.3, 9.47, 20.17], [3.7, 15.97, 20.17], [2.3, 12.72, 21.16], [5.3, 10.6, 21.3], [3.0, 14.84, 22.29], [3.0, 10.6, 22.29], [5.3, 13.85, 22.29], [0.7, 15.82, 22.29], [0.7, 10.6, 23.28], [3.7, 8.48, 23.42], [0.0, 12.73, 24.41], [6.0, 8.47, 24.44], [2.31, 13.72, 24.43], [3.69, 11.76, 24.41], [2.31, 8.44, 25.41], [5.29, 14.85, 25.56], [3.0, 10.6, 26.52], [3.01, 14.9, 26.58], [5.26, 9.63, 26.56], [0.73, 11.56, 26.48], [0.71, 14.9, 27.53], [3.76, 12.73, 27.73], [5.98, 8.38, 28.47], [0.15, 12.75, 28.49], [2.25, 9.26, 28.47], [3.68, 16.07, 28.79], [2.3, 12.85, 29.66], [2.43, 11.09, 51.1], [2.18, 11.3, 49.56], [2.88, 6.61, 49.34], [5.54, 6.29, 48.81], [2.0, 9.83, 48.77], [1.21, 7.75, 48.33], [3.78, 10.17, 47.18], [5.55, 11.58, 46.77], [2.99, 8.07, 46.72], [5.86, 8.63, 46.48], [2.17, 11.36, 46.06], [2.81, 6.62, 45.99], [5.61, 8.87, 44.87], [4.31, 9.86, 44.76], [2.49, 6.8, 44.4], [0.94, 9.47, 44.12], [5.38, 7.49, 44.02], [2.51, 11.04, 43.65], [1.3, 7.64, 42.51], [2.89, 9.21, 42.05], [4.43, 11.19, 42.14], [3.33, 6.23, 41.76], [5.61, 8.97, 41.37], [4.21, 9.82, 41.28], [3.04, 6.43, 40.15], [1.64, 7.29, 40.05], [3.92, 10.03, 39.67], [4.37, 7.05, 39.38], [0.82, 10.72, 39.29], [5.94, 8.62, 38.92], [2.73, 10.87, 37.78], [0.32, 6.78, 37.32], [1.87, 8.77, 37.41], [4.76, 9.46, 37.03], [2.95, 6.41, 36.65], [1.63, 7.39, 36.55], [4.44, 9.64, 35.45], [3.09, 10.55, 35.34], [1.38, 7.63, 34.93], [5.69, 10.32, 34.62], [4.27, 8.2, 34.67], [3.48, 6.1, 34.31], [0.04, 8.51, 33.13], [1.75, 9.92, 32.56], [5.27, 6.47, 32.51], [4.38, 9.65, 31.83], [3.07, 10.6, 31.83], [2.64, 11.06, 30.21], [0.43, 16.74, 51.1], [0.18, 16.96, 49.56], [0.89, 12.26, 49.34], [3.54, 11.95, 48.81], [5.99, 15.48, 48.77], [5.2, 13.41, 48.33], [1.78, 15.83, 47.18], [3.55, 0.28, 46.77], [0.99, 13.72, 46.72], [3.86, 14.29, 46.48], [0.17, 0.05, 46.06], [0.81, 12.27, 45.99], [3.61, 14.53, 44.87], [2.31, 15.52, 44.76], [0.49, 12.46, 44.4], [4.93, 15.13, 44.12], [3.38, 13.14, 44.02], [0.52, 16.7, 43.65], [5.3, 13.29, 42.51], [0.89, 14.86, 42.05], [2.43, 16.85, 42.14], [1.33, 11.88, 41.76], [3.62, 14.62, 41.37], [2.21, 15.48, 41.28], [1.04, 12.09, 40.15], [5.64, 12.95, 40.05], [1.92, 15.68, 39.67], [2.37, 12.7, 39.38], [4.82, 16.37, 39.29], [3.95, 14.27, 38.92], [0.74, 16.52, 37.78], [4.32, 12.44, 37.32], [5.86, 14.42, 37.41], [2.76, 15.11, 37.03], [0.94, 12.05, 36.66], [5.63, 13.04, 36.57], [2.45, 15.29, 35.45], [1.11, 16.23, 35.36], [5.39, 13.26, 34.95], [3.72, 15.96, 34.66], [2.26, 13.84, 34.69], [1.44, 11.76, 34.35], [4.05, 14.14, 33.18], [5.79, 15.53, 32.78], [3.31, 12.03, 32.63], [2.41, 15.35, 32.06], [1.04, 16.21, 31.92], [0.59, 16.28, 30.37], [4.43, 5.44, 51.1], [4.18, 5.65, 49.56], [4.88, 0.95, 49.34], [1.55, 0.64, 48.81], [4.0, 4.17, 48.77], [3.21, 2.1, 48.33], [5.78, 4.52, 47.18], [1.55, 5.93, 46.77], [4.99, 2.42, 46.72], [1.86, 2.98, 46.48], [4.17, 5.71, 46.06], [4.81, 0.97, 45.99], [1.61, 3.22, 44.87], [0.31, 4.21, 44.76], [4.49, 1.15, 44.4], [2.93, 3.82, 44.12], [1.39, 1.84, 44.02], [4.51, 5.39, 43.65], [3.3, 1.99, 42.51], [4.88, 3.55, 42.05], [0.44, 5.54, 42.14], [5.32, 0.58, 41.76], [1.62, 3.32, 41.37], [0.21, 4.17, 41.28], [5.04, 0.78, 40.15], [3.64, 1.64, 40.05], [5.92, 4.38, 39.67], [0.37, 1.4, 39.38], [2.82, 5.07, 39.29], [1.95, 2.97, 38.92], [4.73, 5.22, 37.78], [2.32, 1.13, 37.32], [3.87, 3.11, 37.41], [0.76, 3.8, 37.03], [4.95, 0.74, 36.7], [3.65, 1.73, 36.58], [0.51, 3.97, 35.44], [5.16, 4.91, 35.29], [3.44, 1.94, 34.94], [1.82, 4.61, 34.69], [0.35, 2.51, 34.71], [5.44, 0.46, 34.36], [2.18, 2.79, 33.17], [3.84, 4.27, 32.58], [1.21, 0.78, 32.56], [0.52, 4.07, 32.29], [5.21, 4.92, 31.9], [5.13, 4.93, 30.27]], "relaxed_positions_A": [[3.77, 0.87, 6.5], [0.06, 4.23, 7.63], [5.86, 0.21, 7.6], [2.27, 5.17, 7.31], [3.79, 3.2, 7.54], [2.26, 0.06, 8.31], [5.27, 6.43, 8.42], [2.99, 2.12, 9.68], [3.0, 6.35, 9.46], [5.27, 1.18, 9.69], [0.74, 3.08, 9.6], [0.68, 6.37, 10.46], [3.68, 4.28, 10.71], [6.0, 16.93, 11.71], [5.99, 4.26, 11.68], [2.3, 0.93, 11.72], [3.69, 7.46, 11.66], [2.3, 4.24, 12.68], [5.3, 2.12, 12.83], [3.0, 6.36, 13.81], [3.0, 2.12, 13.81], [5.3, 5.37, 13.81], [0.7, 7.35, 13.81], [0.7, 2.12, 14.8], [3.7, 0.0, 14.95], [0.0, 4.24, 15.93], [0.0, 0.0, 15.93], [2.3, 5.23, 15.93], [3.7, 3.25, 15.93], [2.3, 0.0, 16.92], [5.3, 6.36, 17.06], [3.0, 2.12, 18.05], [3.0, 6.36, 18.05], [5.3, 1.13, 18.05], [0.7, 3.11, 18.05], [0.7, 6.36, 19.04], [3.7, 4.24, 19.18], [0.0, 0.0, 20.17], [0.0, 4.24, 20.17], [2.3, 0.99, 20.17], [3.7, 7.49, 20.17], [2.3, 4.24, 21.16], [5.3, 2.12, 21.3], [3.0, 6.36, 22.29], [3.0, 2.12, 22.29], [5.3, 5.37, 22.29], [0.7, 7.35, 22.29], [0.7, 2.12, 23.28], [3.7, 0.0, 23.42], [-0.0, 4.26, 24.4], [5.99, 16.95, 24.4], [2.3, 5.24, 24.42], [3.7, 3.28, 24.36], [2.29, 16.96, 25.36], [5.32, 6.34, 25.64], [2.98, 2.12, 26.42], [2.99, 6.32, 26.59], [5.25, 1.16, 26.49], [0.69, 3.08, 26.46], [0.76, 6.24, 27.65], [3.65, 4.14, 27.73], [5.94, 0.14, 28.5], [0.02, 4.03, 28.54], [2.23, 1.14, 28.53], [3.77, 7.43, 28.79], [2.2, 3.43, 29.63], [3.77, 9.35, 6.5], [0.06, 12.71, 7.63], [5.86, 8.69, 7.6], [2.27, 13.65, 7.31], [3.79, 11.68, 7.54], [2.26, 8.54, 8.31], [5.27, 14.91, 8.42], [2.99, 10.6, 9.68], [3.0, 14.83, 9.46], [5.27, 9.66, 9.69], [0.74, 11.56, 9.6], [0.68, 14.85, 10.46], [3.68, 12.76, 10.71], [6.0, 8.45, 11.71], [5.99, 12.74, 11.68], [2.3, 9.41, 11.72], [3.69, 15.94, 11.66], [2.3, 12.72, 12.68], [5.3, 10.6, 12.83], [3.0, 14.84, 13.81], [3.0, 10.6, 13.81], [5.3, 13.85, 13.81], [0.7, 15.82, 13.81], [0.7, 10.6, 14.8], [3.7, 8.48, 14.95], [0.0, 12.72, 15.93], [0.0, 8.48, 15.93], [2.3, 13.7, 15.93], [3.7, 11.73, 15.93], [2.3, 8.48, 16.92], [5.3, 14.84, 17.06], [3.0, 10.6, 18.05], [3.0, 14.84, 18.05], [5.3, 9.61, 18.05], [0.7, 11.59, 18.05], [0.7, 14.84, 19.04], [3.7, 12.72, 19.18], [0.0, 8.48, 20.17], [0.0, 12.72, 20.17], [2.3, 9.47, 20.17], [3.7, 15.97, 20.17], [2.3, 12.72, 21.16], [5.3, 10.6, 21.3], [3.0, 14.84, 22.29], [3.0, 10.6, 22.29], [5.3, 13.85, 22.29], [0.7, 15.82, 22.29], [0.7, 10.6, 23.28], [3.7, 8.48, 23.42], [-0.01, 12.73, 24.42], [6.0, 8.47, 24.43], [2.3, 13.73, 24.44], [3.68, 11.76, 24.41], [2.3, 8.44, 25.41], [5.3, 14.86, 25.59], [2.98, 10.61, 26.52], [2.99, 14.91, 26.58], [5.25, 9.63, 26.56], [0.7, 11.55, 26.5], [0.72, 14.91, 27.58], [3.72, 12.75, 27.72], [5.98, 8.38, 28.46], [0.11, 12.75, 28.48], [2.24, 9.26, 28.45], [3.7, 16.08, 28.79], [2.26, 12.78, 29.66], [2.46, 11.06, 51.09], [2.21, 11.27, 49.55], [2.91, 6.58, 49.33], [5.57, 6.26, 48.8], [2.02, 9.8, 48.76], [1.23, 7.72, 48.32], [3.81, 10.14, 47.16], [5.57, 11.55, 46.76], [3.01, 8.04, 46.71], [5.88, 8.6, 46.47], [2.19, 11.33, 46.05], [2.83, 6.59, 45.97], [5.64, 8.84, 44.86], [4.34, 9.83, 44.75], [2.52, 6.77, 44.39], [0.96, 9.44, 44.11], [5.41, 7.46, 44.01], [2.54, 11.01, 43.64], [1.33, 7.61, 42.5], [2.91, 9.18, 42.04], [4.46, 11.16, 42.13], [3.35, 6.2, 41.75], [5.64, 8.94, 41.36], [4.24, 9.79, 41.27], [3.07, 6.4, 40.14], [1.67, 7.26, 40.04], [3.95, 10.0, 39.66], [4.39, 7.02, 39.37], [0.85, 10.69, 39.28], [5.97, 8.59, 38.91], [2.76, 10.84, 37.77], [0.35, 6.75, 37.3], [1.89, 8.74, 37.4], [4.78, 9.43, 37.01], [2.98, 6.38, 36.64], [1.66, 7.36, 36.54], [4.46, 9.61, 35.43], [3.1, 10.53, 35.35], [1.4, 7.6, 34.92], [5.71, 10.31, 34.61], [4.28, 8.17, 34.65], [3.5, 6.07, 34.29], [0.04, 8.5, 33.11], [1.74, 9.91, 32.57], [5.27, 6.45, 32.5], [4.41, 9.65, 31.83], [3.07, 10.57, 31.83], [2.64, 11.01, 30.2], [0.46, 16.71, 51.09], [0.21, 16.92, 49.55], [0.91, 12.23, 49.33], [3.57, 11.92, 48.8], [6.02, 15.45, 48.76], [5.23, 13.37, 48.32], [1.81, 15.8, 47.16], [3.58, 0.25, 46.76], [1.02, 13.69, 46.71], [3.88, 14.25, 46.47], [0.2, 0.02, 46.05], [0.84, 12.24, 45.97], [3.64, 14.49, 44.86], [2.34, 15.48, 44.75], [0.52, 12.43, 44.39], [4.96, 15.1, 44.11], [3.41, 13.11, 44.01], [0.54, 16.67, 43.64], [5.33, 13.26, 42.5], [0.91, 14.83, 42.04], [2.46, 16.81, 42.13], [1.35, 11.85, 41.75], [3.64, 14.59, 41.36], [2.24, 15.45, 41.27], [1.07, 12.06, 40.14], [5.66, 12.92, 40.04], [1.95, 15.65, 39.66], [2.39, 12.67, 39.37], [4.84, 16.34, 39.28], [3.97, 14.24, 38.91], [0.76, 16.49, 37.77], [4.34, 12.4, 37.3], [5.89, 14.39, 37.4], [2.79, 15.08, 37.01], [0.97, 12.02, 36.65], [5.66, 13.01, 36.55], [2.46, 15.27, 35.44], [1.11, 16.2, 35.38], [5.41, 13.24, 34.93], [3.72, 15.95, 34.64], [2.27, 13.82, 34.67], [1.47, 11.72, 34.31], [4.05, 14.12, 33.15], [5.79, 15.52, 32.78], [3.29, 12.02, 32.63], [2.41, 15.35, 32.04], [1.04, 16.22, 31.93], [0.59, 16.34, 30.37], [4.45, 5.41, 51.09], [4.21, 5.62, 49.55], [4.91, 0.92, 49.33], [1.57, 0.61, 48.8], [4.02, 4.14, 48.76], [3.23, 2.07, 48.32], [5.81, 4.49, 47.16], [1.58, 5.9, 46.76], [5.01, 2.39, 46.71], [1.89, 2.95, 46.47], [4.19, 5.67, 46.05], [4.83, 0.94, 45.97], [1.64, 3.19, 44.86], [0.34, 4.18, 44.75], [4.52, 1.12, 44.39], [2.96, 3.79, 44.11], [1.41, 1.81, 44.01], [4.54, 5.36, 43.64], [3.33, 1.96, 42.5], [4.91, 3.52, 42.04], [0.46, 5.51, 42.13], [5.35, 0.55, 41.75], [1.64, 3.28, 41.36], [0.24, 4.14, 41.27], [5.06, 0.75, 40.14], [3.66, 1.61, 40.04], [5.95, 4.35, 39.66], [0.4, 1.37, 39.37], [2.84, 5.04, 39.28], [1.97, 2.93, 38.91], [4.76, 5.19, 37.77], [2.35, 1.1, 37.3], [3.89, 3.08, 37.4], [0.79, 3.77, 37.01], [4.98, 0.7, 36.69], [3.68, 1.69, 36.56], [0.51, 3.96, 35.43], [5.16, 4.9, 35.32], [3.47, 1.9, 34.93], [1.83, 4.61, 34.68], [0.35, 2.49, 34.7], [5.47, 0.43, 34.35], [2.18, 2.77, 33.18], [3.84, 4.25, 32.62], [1.21, 0.77, 32.6], [0.52, 4.05, 32.3], [5.2, 4.89, 31.91], [5.08, 4.84, 30.28]], "largest_force_eV_per_A": 0.03}, "notes_on_the_results": {"warnings": ["Alone, the slab of PtAs₂ has states deep in its gap, as a face that isn't fully reconstructed does. Its bare levels, the dipole and the work may therefore be far from a real surface's, and so may the line-up where the crystals hardly bond.", "The comparison with measurements had no search of the whole zone, and took every spin–orbit shift from r²SCAN, so it doesn't test how the edges of PtAs₂ are found here."]}, "run_times": ["structure search with the learned potential PET-MAD and D3 (276 atoms): 1,314 s on 16 vCPUs (AMD EPYC).", "r²SCAN+rVV10 potentials and edges of a bulk crystal in our DFT code, 2 runs (12 atoms): 6 s each on 16 vCPUs (AMD EPYC, Intel Xeon).", "HSE06 band edges of a bulk crystal in our DFT code, 2 runs (12 atoms): 10 to 11 s each on 16 vCPUs (AMD EPYC, Intel Xeon).", "r²SCAN+rVV10 relaxation of a slab in our DFT code, 5 runs (132 to 276 atoms): 356 to 4,817 s each on 16 vCPUs (Intel Xeon).", "r²SCAN+rVV10 single point of a slab in our DFT code, 4 runs (132 to 276 atoms): 161 to 1,490 s each on 16 vCPUs (Intel Xeon).", "r²SCAN+rVV10 single point of a slab in our DFT code (276 atoms): 482 s on 60 vCPUs (Intel Xeon).", "r²SCAN+rVV10 single point of a slab in our DFT code, with no result as it stopped with an error, 2 runs: 892 to 906 s each on 16 vCPUs (Intel Xeon).", "HSE06 band edges of PtAs₂, at listed points and over the zone, in our DFT code (12 atoms): 17 s on 16 vCPUs (AMD EPYC).", "HSE06 band edges of CaCrO₄, at listed points and over the zone, in our DFT code (12 atoms): 13 s on 16 vCPUs (AMD EPYC)."]}